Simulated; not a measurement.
{"material": "amorphous Si₇₈Mg₁₄Y₈ oxynitride with 37% N", "family": "silicate, aluminate and oxynitride glasses", "design": {"Al": 0, "Mg": 14, "Sr": 0, "La": 0, "Y": 8, "Sc": 0, "Ta": 0, "Ti": 0, "nitrogen": 37}, "nominal_atomic_percent": {"Si": 30.76, "Mg": 5.52, "Y": 3.15, "O": 38.16, "N": 22.41}, "method": "One small cell of this glass, which a learned potential quenched from the melt. r²SCAN in the DFT code relaxed the atoms without spin, in a cell whose volume the potential had set, and HSE06 was run on the result. A gap lies between a cell's highest filled and lowest empty levels at Γ, so tail and defect states count. The formation energy is from the elements' crystals and O₂ and N₂ molecules, with no correction. The quench is many orders of magnitude faster than any real melt's, and the glass has no hydrogen or pores, so a deposited film may be denser or lighter. This composition may crystallise, unmix or lose nitrogen when it is really melted.", "check_against_measurements": "None of these values has been checked against measurements.", "atoms_in_the_cell": {"Mg": 4, "N": 17, "O": 29, "Si": 23, "Y": 3}, "shows_crystalline_order": false, "formation_energy_ev_per_atom": -2.267, "r2scan_gap_ev": 3.526, "hse06_gap_ev": 4.444, "relaxation": {"converged": true, "steps": 7, "energy_change_ev": -0.114, "largest_force_left_ev_per_angstrom": 0.04}, "structure_from_the_learned_potential": {"cubic_cell_side_angstrom": 9.845, "positions_angstrom": {"Mg": [[8.615, 6.232, 8.865], [4.666, 9.11, 5.622], [6.509, 4.37, 6.317], [3.485, 3.237, 8.336]], "N": [[1.97, 3.204, 0.684], [1.147, 9.374, 2.577], [1.146, 0.462, 9.722], [3.822, 1.232, 9.034], [4.653, 6.439, 0.548], [2.939, 6.217, 2.862], [7.92, 8.208, 8.142], [8.545, 9.545, 1.06], [4.104, 1.277, 5.483], [6.196, 7.601, 5.526], [5.814, 6.759, 2.748], [8.748, 1.182, 3.609], [9.171, 3.455, 5.572], [9.089, 2.417, 0.983], [2.081, 0.192, 7.12], [6.941, 4.476, 1.107], [2.987, 5.706, 8.358]], "O": [[9.494, 5.062, 0.38], [5.181, 7.512, 7.877], [1.457, 1.222, 4.671], [9.839, 8.877, 4.924], [7.358, 7.092, 0.51], [6.71, 2.383, 5.362], [5.061, 3.319, 7.089], [7.317, 5.23, 4.651], [6.21, 2.304, 9.436], [2.515, 5.463, 5.482], [5.922, 0.733, 7.331], [3.077, 8.367, 9.068], [3.218, 8.911, 4.248], [9.84, 5.991, 4.454], [8.778, 0.996, 6.342], [0.18, 2.644, 8.348], [1.356, 7.352, 6.725], [8.948, 4.158, 2.917], [0.583, 7.608, 0.421], [0.617, 4.966, 7.356], [6.725, 1.854, 2.049], [7.21, 5.787, 7.464], [6.093, 9.517, 9.756], [4.884, 5.199, 4.655], [3.79, 8.638, 1.839], [4.545, 3.334, 1.42], [2.918, 3.638, 3.407], [2.036, 2.883, 6.605], [3.24, 1.276, 2.415]], "Si": [[8.245, 1.236, 1.927], [3.341, 5.051, 4.085], [0.322, 0.281, 3.95], [8.897, 4.748, 4.409], [2.616, 0.092, 8.728], [7.49, 8.684, 9.773], [3.077, 2.819, 1.952], [8.317, 1.948, 5.163], [1.949, 5.893, 7.02], [8.647, 4.059, 1.332], [5.458, 0.931, 8.918], [6.259, 6.079, 1.2], [4.001, 7.02, 8.876], [6.066, 2.98, 1.058], [0.426, 9.13, 0.968], [5.377, 1.927, 6.292], [6.098, 6.354, 4.386], [0.688, 2.19, 0.033], [2.892, 9.605, 2.79], [0.465, 3.387, 6.923], [6.678, 7.33, 7.175], [4.21, 7.094, 2.116], [2.493, 1.339, 5.965]], "Y": [[1.492, 7.391, 4.459], [1.744, 5.66, 0.656], [9.82, 9.176, 7.112]]}}, "structure_relaxed_by_dft": {"cubic_cell_side_angstrom": 9.845, "positions_angstrom": {"Mg": [[8.609, 6.229, 8.895], [4.707, 9.129, 5.527], [6.582, 4.334, 6.341], [3.522, 3.283, 8.368]], "N": [[1.958, 3.198, 0.704], [1.138, 9.376, 2.585], [1.15, 0.453, 9.723], [3.823, 1.251, 9.002], [4.629, 6.44, 0.554], [2.925, 6.212, 2.857], [7.925, 8.193, 8.16], [8.543, 9.54, 1.057], [4.103, 1.281, 5.495], [6.204, 7.579, 5.546], [5.785, 6.758, 2.752], [8.74, 1.19, 3.616], [9.142, 3.454, 5.585], [9.083, 2.41, 0.985], [2.047, 0.207, 7.113], [6.94, 4.478, 1.124], [2.991, 5.702, 8.357]], "O": [[9.494, 5.059, 0.396], [5.224, 7.472, 7.912], [1.452, 1.232, 4.651], [9.837, 8.892, 4.927], [7.329, 7.096, 0.523], [6.704, 2.384, 5.354], [5.076, 3.349, 7.083], [7.312, 5.225, 4.643], [6.191, 2.333, 9.435], [2.525, 5.468, 5.468], [5.951, 0.783, 7.336], [3.091, 8.373, 9.024], [3.242, 8.89, 4.219], [9.822, 5.997, 4.463], [8.764, 1.011, 6.366], [0.203, 2.66, 8.358], [1.362, 7.343, 6.722], [8.962, 4.159, 2.919], [0.611, 7.595, 0.462], [0.639, 4.953, 7.341], [6.716, 1.849, 2.053], [7.247, 5.767, 7.478], [6.089, 9.533, 9.753], [4.871, 5.207, 4.641], [3.737, 8.627, 1.791], [4.536, 3.346, 1.428], [2.907, 3.624, 3.41], [2.026, 2.879, 6.569], [3.252, 1.258, 2.394]], "Si": [[8.234, 1.229, 1.931], [3.339, 5.044, 4.069], [0.321, 0.29, 3.954], [8.893, 4.753, 4.42], [2.621, 0.107, 8.703], [7.476, 8.689, 9.768], [3.077, 2.803, 1.962], [8.302, 1.937, 5.178], [1.955, 5.886, 7.006], [8.65, 4.051, 1.34], [5.455, 0.949, 8.91], [6.234, 6.082, 1.21], [4.007, 7.028, 8.869], [6.059, 2.981, 1.064], [0.431, 9.123, 0.972], [5.365, 1.951, 6.298], [6.093, 6.345, 4.392], [0.69, 2.177, 0.034], [2.884, 9.594, 2.788], [0.473, 3.374, 6.914], [6.7, 7.304, 7.192], [4.189, 7.102, 2.117], [2.484, 1.337, 5.948]], "Y": [[1.488, 7.406, 4.466], [1.767, 5.638, 0.667], [9.811, 9.176, 7.105]]}}, "run_times": ["a learned potential's quench at 7 K/ps in LAMMPS, 4 melts to a run, 4 runs (398 to 401 atoms): 3,577 to 3,680 s each on 4 vCPUs (AMD EPYC, Intel Xeon).", "a learned potential's quench of 6 small cells in LAMMPS (81 atoms): 284 s on 4 vCPUs (AMD EPYC).", "r²SCAN relaxation, 6 runs (76 to 84 atoms): 20 to 64 s each on 16 vCPUs (AMD EPYC, Intel Xeon).", "r²SCAN single point, 6 runs (76 to 84 atoms): 5 to 21 s each on 16 vCPUs (AMD EPYC, Intel Xeon).", "HSE06 single point, 6 runs (76 to 84 atoms): 13 to 29 s each on 16 vCPUs (AMD EPYC, Intel Xeon)."]}